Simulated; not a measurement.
{"series": "Adsorption of Cl on F-ended (0001) faces of semiconductors", "what_changes": "the compound", "about": "These values are gathered from the members' own records, and the series may have further members that aren't given here. A pair of members is compared in the methods that have both. The methods disagree on it if two put it in opposite orders, each by more than any stated margin, and it's otherwise too close to tell if one is within that margin. Signs are counted likewise. A percentage is null where the mean size is within the margin. Agreement between methods doesn't show that they're right.", "quantities": [{"quantity": "adsorption energy, in eV", "methods_and_checks": ["Plane-wave PAW DFT, with one adsorbate in a periodic slab's cell. A learned potential proposed the poses, r²SCAN+rVV10 relaxed the best, and the other functionals took its lowest structure, which they relaxed again on metals and left as it was elsewhere, so another form may be lower in them. Each value is for the lowest structure found in which the adsorbate stays whole, counted from the clean slab and the free adsorbate, and is negative for binding. A member that reacted in every start, or in effect in its lowest structure, is missing. Reactions weren't searched for and no barrier was calculated, so a member with no remark on a lower product may be only metastable too. Members can also differ in their cell, as each one's coverage shows, and unlike surfaces in their slab's thickness and in how fully they're ended."], "members": [{"member": "AlN(0001), with three F for every four top Al atoms", "note": "1.0 per nm²; Cl bonded to the surface's Al at 2.47 Å, with 1 Al–N and 4 Al–F bonds of the slab opened; its class is unchecked against measurements", "r²SCAN+rVV10": -1.76, "rev-vdW-DF2": -1.6, "RPBE-D3": -1.35, "HSE06-D3": -1.47, "ωB97M-V": -1.44}, {"member": "GaN(0001), with three F for every four top Ga atoms", "note": "1.0 per nm²; Cl bonded to the surface's Ga at 2.45 Å, with 2 Ga–F bonds of the slab opened; this state may have a partly filled band, so its energy may depend more than usual on the coverage; its class is unchecked against measurements; its own record has a doubt", "r²SCAN+rVV10": -1.86, "rev-vdW-DF2": -1.88, "RPBE-D3": -1.51, "HSE06-D3": -0.96}, {"member": "fluorinated wurtzite ZnO(0001), with 5.6 bridging F per nm²", "note": "0.9 per nm²; Cl bonded to the surface's Zn at 2.38 Å, with 2 Zn–F bonds of the slab opened; on a denser k-mesh than usual; this state may have a partly filled band, so its energy may depend more than usual on the coverage; its class is unchecked against measurements; its own record has a doubt", "r²SCAN+rVV10": -1.97, "rev-vdW-DF2": -1.94, "RPBE-D3": -1.79}], "agreement": {"margin": 0.05, "all methods": {"on_each_member's_sign": {"agree": 3, "disagree": 0}, "on_each_pair's_order": {"agree": 2, "disagree": 1}}, "rev-vdW-DF2 against r²SCAN+rVV10": {"on_each_member's_sign": {"agree": 3, "disagree": 0}, "on_each_pair's_order": {"agree": 3, "disagree": 0}, "mean_difference": 0.0567, "mean_absolute_difference_as_percent_of_the_mean_size": 3.8, "mean_absolute_difference_in_changes_between_members_as_percent_of_their_mean_size": 85.7}, "RPBE-D3 against r²SCAN+rVV10": {"on_each_member's_sign": {"agree": 3, "disagree": 0}, "on_each_pair's_order": {"agree": 3, "disagree": 0}, "mean_difference": 0.313, "mean_absolute_difference_as_percent_of_the_mean_size": 16.8, "mean_absolute_difference_in_changes_between_members_as_percent_of_their_mean_size": 109.5}, "HSE06-D3 against r²SCAN+rVV10": {"on_each_member's_sign": {"agree": 2, "disagree": 0}, "on_each_pair's_order": {"agree": 0, "disagree": 1}, "mean_difference": 0.595, "mean_absolute_difference_as_percent_of_the_mean_size": 32.9, "mean_absolute_difference_in_changes_between_members_as_percent_of_their_mean_size": 610.0}}}]}